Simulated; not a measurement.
{"material": "amorphous As₃₄Si₉Se₃₉.₉Te₁₇.₁", "family": "chalcogenide glasses", "design": {"Ge": 0, "As": 34, "Sb": 0, "Si": 9, "Ga": 0, "chalcogens": {"Se": 70, "Te": 30}}, "nominal_atomic_percent": {"As": 34, "Si": 9, "Se": 39.9, "Te": 17.1}, "method": "One small cell of this glass, which a learned potential quenched from the melt. r²SCAN-D3 in the DFT code relaxed the atoms without spin, in a cell whose volume the potential had set, and HSE06 was run on the result. A gap lies between a cell's highest filled and lowest empty levels at Γ. The gap without tail states leaves about four orbitals per hundred atoms out of each band. The formation energy is from the elements' crystals, with no correction. The quench is many orders of magnitude faster than any real melt's, and the glass has no hydrogen or pores, so a deposited film may be denser or lighter. This composition may crystallise or unmix when it is really melted. In tests r²SCAN-D3 lowered the potential's resting cells by 20 to 75 meV/atom, so the potential's structures are approximate.", "check_against_measurements": "None of these values has been checked against measurements.", "atoms_in_the_cell": {"As": 26, "Se": 31, "Si": 7, "Te": 13}, "shows_crystalline_order": false, "formation_energy_ev_per_atom": -0.092, "r2scan_gap_ev": 1.202, "r2scan_gap_without_tail_states_ev": 1.547, "hse06_gap_ev": 1.657, "hse06_gap_without_tail_states_ev": 2.015, "relaxation": {"converged": true, "steps": 29, "energy_change_ev": -2.987, "largest_force_left_ev_per_angstrom": 0.045}, "structure_from_the_learned_potential": {"cubic_cell_side_angstrom": 13.481, "positions_angstrom": {"As": [[7.944, 2.743, 1.273], [13.278, 5.206, 7.598], [4.25, 11.357, 2.907], [9.25, 12.239, 8.535], [2.697, 2.608, 7.475], [5.294, 7.441, 8.85], [0.084, 7.293, 12.356], [6.881, 4.977, 1.748], [3.313, 4.381, 2.189], [5.978, 1.693, 2.424], [12.927, 7.926, 3.698], [12.429, 11.153, 2.929], [11.871, 5.985, 10.788], [2.29, 4.402, 11.884], [11.497, 8.035, 9.395], [11.352, 5.163, 5.998], [10.541, 5.029, 2.28], [5.853, 0.597, 6.918], [2.586, 9.795, 1.831], [11.083, 7.568, 5.399], [4.083, 7.864, 1.267], [12.865, 1.583, 7.275], [9.453, 2.989, 3.242], [8.015, 11.95, 1.048], [7.462, 8.197, 7.789], [12.474, 0.08, 9.283]], "Se": [[8.638, 10.66, 10.293], [10.548, 11.696, 4.389], [0.19, 0.045, 5.589], [10.171, 12.178, 13.352], [10.573, 1.475, 6.43], [0.212, 13.287, 13.134], [5.154, 11.118, 8.272], [9.344, 0.629, 10.102], [0.227, 10.033, 4.611], [6.834, 9.066, 5.562], [3.48, 11.057, 5.185], [5.177, 0.918, 9.277], [4.907, 4.636, 0.376], [7.771, 5.853, 7.245], [3.945, 1.552, 5.713], [2.746, 13.297, 2.518], [6.947, 3.968, 10.581], [3.465, 0.877, 12.364], [11.563, 11.58, 8.253], [3.024, 10.777, 13.168], [10.383, 4.231, 9.251], [3.324, 6.608, 3.164], [6.799, 13.043, 12.728], [1.952, 6.637, 11.011], [8.372, 7.247, 10.629], [4.203, 4.35, 8.202], [1.325, 12.932, 9.527], [6.103, 8.754, 2.315], [7.358, 2.52, 7.081], [3.766, 7.831, 7.021], [11.699, 9.06, 1.959]], "Si": [[5.935, 2.994, 8.792], [1.388, 0.775, 11.404], [2.388, 12.902, 0.298], [8.733, 12.509, 11.617], [8.416, 5.301, 9.394], [4.858, 9.754, 6.442], [11.53, 0.243, 4.766]], "Te": [[9.951, 6.445, 12.518], [1.035, 4.543, 0.737], [12.808, 9.468, 11.144], [7.003, 13.324, 3.877], [7.431, 9.441, 0.263], [4.762, 9.587, 10.247], [1.708, 4.529, 5.91], [9.197, 6.774, 3.695], [11.364, 1.371, 2.498], [12.716, 4.629, 3.806], [13.479, 7.819, 7.687], [6.014, 3.851, 3.964], [0.399, 2.979, 10.681]]}}, "structure_relaxed_by_dft": {"cubic_cell_side_angstrom": 13.481, "positions_angstrom": {"As": [[7.887, 3.045, 0.986], [13.097, 4.449, 7.358], [4.485, 11.599, 2.704], [8.647, 13.111, 8.979], [3.102, 2.554, 7.448], [4.97, 7.801, 8.57], [1.752, 7.056, 12.809], [6.997, 5.294, 1.578], [3.529, 4.5, 2.402], [6.091, 2.048, 2.42], [13.308, 7.54, 4.792], [13.071, 10.627, 3.506], [11.715, 5.468, 10.927], [2.714, 3.823, 11.731], [12.019, 7.649, 9.816], [11.287, 4.63, 5.649], [10.811, 5.016, 1.959], [6.252, 0.956, 6.523], [2.6, 10.034, 2.356], [10.988, 7.042, 5.601], [4.054, 8.101, 1.729], [12.487, 1.259, 6.614], [9.473, 3.131, 2.857], [8.205, 11.565, 1.517], [7.266, 8.717, 8.164], [12.097, 0.146, 8.867]], "Se": [[7.328, 11.491, 10.199], [10.654, 11.18, 3.715], [13.409, 0.013, 4.745], [9.732, 11.191, 13.155], [10.216, 0.995, 5.789], [0.256, 0.218, 13.084], [4.168, 11.518, 8.214], [9.19, 0.852, 11.021], [0.037, 9.786, 5.695], [7.078, 10.118, 6.23], [3.755, 11.773, 5.018], [5.277, 1.293, 9.197], [4.824, 5.019, 0.459], [7.773, 6.461, 7.299], [4.307, 1.897, 5.422], [2.985, 13.479, 2.126], [6.978, 4.41, 10.539], [3.441, 13.436, 11.695], [10.664, 11.754, 8.658], [2.378, 10.484, 0.0], [10.359, 4.546, 9.153], [2.832, 6.682, 3.187], [6.702, 12.948, 0.114], [2.562, 6.044, 10.785], [8.643, 7.665, 10.693], [4.258, 4.563, 8.094], [0.691, 12.512, 9.342], [5.992, 8.578, 3.126], [7.533, 2.987, 7.014], [3.971, 8.149, 6.423], [12.897, 8.438, 2.526]], "Si": [[6.065, 3.313, 8.76], [1.305, 0.446, 11.04], [2.284, 12.757, 0.088], [8.259, 12.514, 11.999], [8.407, 5.792, 9.403], [4.779, 10.278, 6.383], [11.203, 13.379, 4.039]], "Te": [[9.843, 6.33, 12.581], [1.19, 4.6, 0.287], [13.37, 8.626, 11.815], [7.336, 0.429, 4.03], [7.427, 9.096, 1.062], [3.814, 9.672, 9.944], [1.68, 4.151, 5.792], [9.586, 6.866, 3.407], [10.705, 1.056, 1.843], [12.831, 4.414, 3.494], [0.312, 6.967, 7.942], [5.958, 4.318, 3.846], [0.921, 2.762, 10.124]]}}, "run_times": ["a learned potential's quench at 0.5 K/ps in LAMMPS, 4 melts to a run, 4 runs (399 to 401 atoms): 6,061 to 6,212 s each on 4 vCPUs (AMD EPYC).", "a learned potential's quench of 6 small cells in LAMMPS (82 atoms): 209 s on 4 vCPUs (AMD EPYC).", "r²SCAN-D3 relaxation, 6 runs (77 to 83 atoms): 101 to 244 s each on 16 vCPUs (AMD EPYC, Intel Xeon).", "r²SCAN-D3 single point, 6 runs (77 to 83 atoms): 9 to 16 s each on 16 vCPUs (AMD EPYC).", "HSE06 single point, 6 runs (77 to 83 atoms): 24 to 73 s each on 16 vCPUs (AMD EPYC, Intel Xeon)."]}